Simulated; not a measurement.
{"formula": "Ce6BO6N3", "space_group": "P2_1", "property": "a calculation that gave no result", "of": {"calculation": "Bader's analysis"}, "method": {"name": "Bader's analysis, for the crystal as relaxed in r²SCAN", "program": "dft"}, "notes": ["The remaining notes are on the crystal's structure and ground state.", "r²SCAN leaves the 4f electron of trivalent Ce at the Fermi level, which can make an insulator a metal. A partly filled 4f shell has several states in r²SCAN, and a calculation can end in one that is up to 0.1 eV per atom above the lowest.", "Without a U, r²SCAN can turn an insulating oxide or halide with moments into a metal.", "r²SCAN can give a metal moments that are too large, or that the real one lacks, and can choose the wrong order."], "caution": "The crystal's structure or ground state is in some doubt; see the notes after the results.", "structure": {"cell": {"a": 3.594, "b": 10.762, "c": 12.372, "beta": 98.33}, "sites": [["Ce", "2a", 0.0455, 0, 0.0994], ["Ce", "2a", 0.1871, 0.1737, 0.3761], ["Ce", "2a", 0.1867, 0.8152, 0.3736], ["Ce", "2a", 0.2007, 0.4944, 0.3998], ["Ce", "2a", 0.4334, 0.1779, 0.8662], ["Ce", "2a", 0.4326, 0.8104, 0.8636], ["B", "2a", 0.3596, 0.4942, 0.7189], ["O", "2a", 0.0033, 0.2338, 0.0057], ["O", "2a", 0.1218, 0.638, 0.2442], ["O", "2a", 0.1231, 0.3506, 0.2466], ["O", "2a", 0.2817, 0.8337, 0.5655], ["O", "2a", 0.284, 0.1537, 0.5667], ["O", "2a", 0.4863, 0.9924, 0.9723], ["N", "2a", 0.2995, 0.494, 0.5988], ["N", "2a", 0.3888, 0.6126, 0.7791], ["N", "2a", 0.3896, 0.3765, 0.78]], "relaxed_in": "r²SCAN", "starting_structure": "a guess, made by putting other elements into another crystal's structure, and relaxing or resizing it with learned potentials"}, "ground_state": {"method": "r²SCAN", "program": "dft", "energy_above_hull_meV_per_atom": 0, "magnetic_order": "ferrimagnetic", "kind_of_order_is_decided_in_this_method": false}, "notes_on_the_results": {"notes": ["The DFT code has no result, since this run didn't finish.", "The remaining notes are on the crystal's structure and ground state.", "The crystal's structure is within 0.1 Å of space group Cmc2_1.", "The crystal's relaxation began in space group Cmcm with 32 atoms in the primitive cell, and didn't keep that symmetry.", "The magnetic order is undecided, since the lowest states are too close to rank with confidence."]}, "run_times": {"this_calculation": ["r²SCAN single point with Bader charges, with its SCF unconverged, 2 runs (64 atoms, 120 k-points, spin-polarised): 97 min each on 32 vCPUs (AMD EPYC).", "r²SCAN single point with Bader charges, out of memory (64 atoms, 120 k-points, spin-polarised): 3 s on 32 vCPUs (AMD EPYC).", "Together these used 103 vCPU-hours."]}}